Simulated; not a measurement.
{"material": "P4₂/mnm GeO₂(100) on P6₃/mmc BaAgP(10-10)", "family": "junctions of semiconductors and insulators", "design": {"substrate": "BaAgP", "film": "GeO2", "fit": 1}, "method": "One abrupt interface between two stoichiometric slabs in vacuum, at 0 K, with the film strained to the substrate. Indices are on the axes of each space group's standard setting. Each crystal was relaxed beforehand in r²SCAN+rVV10 in VASP. The learned potential PET-MAD ranked its faces and endings, and with D3 chose the arrangement, and but for magnetic metals and some other magnets set the film's thinning and inner displacements and each slab's far face, which DFT holds as they are. r²SCAN+rVV10 in our DFT code (PAW, 480 eV, dipole correction) relaxed up to 6 Å on each side of the interface, and the same atoms of each slab alone, for up to three pairs of endings. The values are those of the pair with the highest work of separation less the cost of its two cuts, which is the potential's less what the bare slabs gain in DFT. Band edges are those of the unstrained bulk crystals in HSE06, plus any spin–orbit shift from r²SCAN in VASP, lined up by the atoms' potentials in each slab's middle, and followed to the interface along any field there.", "check_against_measurements": {"summary": "The valence offsets were compared with published measurements on 103 pairs, whatever face was measured, and the conduction offsets on 40, many of them derived from measured gaps. They were 0.91 and 0.93 eV off (root mean square). Half of the valence offsets were within 0.38 eV, but 19 missed by over 1 eV, and the worst by 3.9 eV. Sorted afterwards, those with a face that is said to be made neutral by a partly filled plane, or with a warning of a field, did no better than predicting no change, and those with a gap of over 6 eV were about 1.2 eV off. The work and the dipole are unchecked. About a fifth of the library was added after this comparison: most of its magnets, ordered alloys and semimetals, every crystal of over 24 atoms, and those with Pr, Nd or a noble gas.", "properties": {"valence offset": {"bar": "missed, with a mean error in a change of 0.92 eV, against a bar of 0.35 and 1.76 for predicting no change", "least_change_taken_as_resolved": "0.95 eV"}, "conduction offset": {"bar": "missed, with a mean error in a change of 0.70 eV, against a bar of 0.35 and 1.42 for predicting no change", "least_change_taken_as_resolved": "0.95 eV"}}}, "warnings": ["Nothing tests how far the two crystals would react in time, or whether this interface could be grown. Other faces, endings or oxygen contents can give very different values."], "caution": "Some of these results are doubtful; see the notes after them.", "substrate": {"formula": "BaAgP", "space_group": "P6_3/mmc", "lattice_lengths_A": [4.484, 4.484, 8.865], "face": "(10-10)", "cells_in_the_ending": 1, "outer_planes_before_relaxing": "Ag, P at 1.3 Å, Ba₂ at 2.6 Å", "on_the_relaxed_bare_face": "each element's outermost atom lies at a depth of 0.0 Å for Ag, 0.9 Å for P and 2.2 Å for Ba", "hse06_gap_eV": 0.73, "r2scan_rvv10_gap_without_spin_orbit_coupling_eV": 0.39, "spin_orbit_coupling_included": true, "bare_ionisation_energy_eV": 3.65, "bare_electron_affinity_eV": 2.92}, "film": {"formula": "GeO2", "space_group": "P4_2/mnm", "lattice_lengths_A": [4.4, 4.4, 2.875], "face": "(100)", "cells_in_the_ending": 1, "outer_planes_before_relaxing": "O, Ge at 0.9 Å, O at 1.7 Å, O at 2.2 Å", "on_the_relaxed_bare_face": "each element's outermost atom lies at a depth of 0.0 Å for O and 1.0 Å for Ge", "note": "The lattice lengths are the unstrained crystal's, and the bare levels the strained film's.", "hse06_gap_eV": 3.75, "r2scan_rvv10_gap_without_spin_orbit_coupling_eV": 2.51, "spin_orbit_coupling_included": true, "bare_ionisation_energy_eV": 9.56, "bare_electron_affinity_eV": 5.81}, "fit": "3 cells of GeO₂(100) on 1 of BaAgP(10-10), with [010] along [1-210], in 39.7 Å² and 108 atoms; the film is strained by +2.8% and +1.9% in the plane and −2.3% along its normal", "values": {"valence_offset_eV": -3.69, "conduction_offset_eV": -0.68, "work_of_separation_J_per_m2": 0.74, "shortest_distance_across_A": 2.34, "interface_dipole_eV": 2.22, "alignment": "staggered (type II), with the lower conduction edge in GeO₂ and the higher valence edge in BaAgP"}, "standard_errors": {"valence_offset_eV": 0.2, "conduction_offset_eV": 0.2, "interface_dipole_eV": 0.2}, "definitions": {"valence_offset_eV": "The film's valence edge less the substrate's.", "conduction_offset_eV": "The film's conduction edge less the substrate's.", "work_of_separation_J_per_m2": "The energy to part the interface into two relaxed slabs, with the film still strained.", "shortest_distance_across_A": "The shortest distance between an atom of the substrate and one of the film.", "interface_dipole_eV": "How far joining raises the film's levels against the substrate's, from where a common vacuum level puts them.", "standard_errors": "Rough allowances for tied endings, a field in a slab, charge in r²SCAN's bands or a semimetal's gap on the k-mesh. They aren't statistical, and leave out the method's own error."}, "search": ["the learned potential PET-MAD, with D3's dispersion, relaxed 32 placings, and has a work of separation of 0.79 J/m² for this one", "BaAgP ends, before relaxing and in one cell of its face, in Ag, P at 1.3 Å, Ba₂ at 2.6 Å", "GeO₂ ends, before relaxing and in one cell of its face, in O, Ge at 0.9 Å, O at 1.7 Å, O at 2.2 Å"], "other_endings": [], "bonding": "shortest distance across 2.34 Å (O–Ag, the film's atom first); contacts within 1.17 times their covalent radii and 0.7 Å of both atoms' shortest: O–Ag 2.5 per nm² at 2.34 Å, Ge–Ag 5.0 per nm² at 2.62–2.83 Å, O–Ba 10.1 per nm² at 2.70–3.21 Å", "structure": {"cell_A": [[4.484, 0.0, 0.0], [0.0, 8.865, 0.0], [0.0, 0.0, 56.0]], "symbols": "Ag P Ba Ba Ag P Ag P Ba Ba Ag P Ag P Ba Ba Ag P Ag P Ba Ba Ag P Ag P Ba Ba Ag P Ag P Ba Ba P Ag O Ge O O Ge O O Ge O O Ge O O Ge O O Ge O O Ge O O Ge O O Ge O O Ge O O Ge O O Ge O O Ge O O Ge O O Ge O O Ge O O Ge O O Ge O O Ge O O Ge O O Ge O O Ge O O Ge O O Ge O", "substrate_atoms": 36, "positions_from_the_learned_potential_A": [[2.24, 6.65, 7.25], [0.0, 6.65, 8.22], [2.25, 0.03, 9.53], [2.24, 4.4, 9.54], [4.48, 6.65, 10.79], [0.0, 2.22, 10.76], [2.25, 2.22, 12.11], [2.24, 6.65, 12.06], [0.0, 0.0, 13.39], [0.0, 4.43, 13.39], [2.24, 6.65, 14.68], [2.24, 2.22, 14.68], [0.0, 2.22, 15.98], [0.0, 6.65, 15.98], [2.24, 0.0, 17.27], [2.24, 4.43, 17.27], [4.48, 6.65, 18.57], [4.48, 2.22, 18.57], [2.24, 2.22, 19.86], [2.24, 6.65, 19.86], [0.0, 0.0, 21.16], [0.0, 4.43, 21.16], [2.24, 6.65, 22.45], [2.24, 2.22, 22.45], [0.0, 2.22, 23.74], [0.0, 6.65, 23.74], [2.24, 0.0, 25.04], [2.24, 4.43, 25.04], [4.44, 6.65, 26.36], [0.08, 2.24, 26.27], [2.41, 2.21, 27.41], [2.17, 6.63, 27.6], [4.34, 8.47, 29.33], [4.43, 4.71, 29.23], [1.56, 2.13, 29.64], [3.43, 2.23, 31.06], [2.82, 8.1, 48.75], [3.31, 0.71, 47.78], [4.39, 8.1, 46.99], [2.05, 0.72, 46.46], [1.16, 8.1, 45.62], [0.32, 0.72, 44.76], [2.57, 8.1, 44.34], [3.41, 0.71, 43.48], [4.24, 8.11, 42.61], [2.0, 0.72, 42.2], [1.16, 8.1, 41.33], [0.33, 0.71, 40.46], [2.57, 8.1, 40.05], [3.41, 0.71, 39.18], [4.24, 8.11, 38.31], [2.0, 0.72, 37.9], [1.16, 8.1, 37.03], [0.34, 0.73, 36.12], [2.56, 8.12, 35.74], [3.44, 0.73, 34.85], [4.27, 8.05, 34.08], [2.13, 0.62, 33.49], [1.07, 8.05, 32.83], [0.41, 0.47, 31.79], [2.82, 2.19, 48.75], [3.31, 3.67, 47.78], [4.39, 2.19, 46.99], [2.05, 3.67, 46.46], [1.16, 2.19, 45.62], [0.32, 3.67, 44.76], [2.57, 2.19, 44.34], [3.41, 3.67, 43.48], [4.24, 2.2, 42.61], [2.0, 3.67, 42.2], [1.16, 2.19, 41.33], [0.33, 3.67, 40.46], [2.57, 2.19, 40.05], [3.41, 3.67, 39.18], [4.24, 2.2, 38.31], [2.0, 3.67, 37.9], [1.16, 2.19, 37.03], [0.34, 3.66, 36.12], [2.57, 2.19, 35.66], [3.44, 3.66, 34.85], [4.31, 2.2, 33.88], [2.13, 3.77, 33.49], [1.29, 2.18, 32.53], [0.43, 3.93, 31.75], [2.82, 5.14, 48.75], [3.31, 6.62, 47.78], [4.39, 5.15, 46.99], [2.05, 6.63, 46.46], [1.16, 5.15, 45.62], [0.32, 6.63, 44.76], [2.57, 5.15, 44.34], [3.41, 6.62, 43.48], [4.24, 5.15, 42.61], [2.0, 6.63, 42.2], [1.16, 5.15, 41.33], [0.33, 6.62, 40.46], [2.57, 5.14, 40.05], [3.41, 6.62, 39.18], [4.24, 5.15, 38.31], [2.0, 6.63, 37.9], [1.16, 5.15, 37.03], [0.33, 6.63, 36.17], [2.56, 5.13, 35.74], [3.38, 6.63, 34.97], [4.27, 5.21, 34.07], [2.12, 6.63, 33.55], [1.07, 5.2, 32.82], [0.66, 6.63, 31.68]], "relaxed_positions_A": [[2.24, 6.65, 7.25], [0.0, 6.65, 8.22], [2.25, 0.03, 9.53], [2.24, 4.4, 9.54], [4.48, 6.65, 10.79], [0.0, 2.22, 10.76], [2.25, 2.22, 12.11], [2.24, 6.65, 12.06], [0.0, 0.0, 13.39], [0.0, 4.43, 13.39], [2.24, 6.65, 14.68], [2.24, 2.22, 14.68], [0.0, 2.22, 15.98], [0.0, 6.65, 15.98], [2.24, 0.0, 17.27], [2.24, 4.43, 17.27], [4.48, 6.65, 18.57], [4.48, 2.22, 18.57], [2.24, 2.22, 19.86], [2.24, 6.65, 19.86], [0.0, 0.0, 21.16], [0.0, 4.43, 21.16], [2.24, 6.65, 22.45], [2.24, 2.22, 22.45], [0.0, 2.22, 23.74], [0.0, 6.65, 23.74], [2.24, 0.0, 25.04], [2.24, 4.43, 25.04], [4.44, 6.66, 26.34], [0.08, 2.22, 26.31], [2.39, 2.24, 27.39], [2.17, 6.6, 27.61], [4.25, 8.45, 29.32], [4.52, 4.74, 29.17], [1.5, 2.06, 29.57], [3.36, 2.34, 30.96], [2.83, 8.09, 48.74], [3.32, 0.7, 47.77], [4.4, 8.09, 46.98], [2.06, 0.71, 46.45], [1.17, 8.09, 45.62], [0.33, 0.71, 44.76], [2.57, 8.09, 44.33], [3.41, 0.71, 43.47], [4.25, 8.1, 42.6], [2.01, 0.71, 42.19], [1.17, 8.09, 41.32], [0.33, 0.7, 40.45], [2.57, 8.09, 40.04], [3.41, 0.71, 39.17], [4.25, 8.1, 38.3], [2.01, 0.71, 37.89], [1.17, 8.09, 37.02], [0.33, 0.72, 36.15], [2.56, 8.11, 35.75], [3.43, 0.72, 34.83], [4.28, 8.04, 34.1], [2.14, 0.61, 33.49], [1.08, 8.04, 32.83], [0.4, 0.46, 31.8], [2.83, 2.18, 48.74], [3.32, 3.66, 47.77], [4.4, 2.18, 46.98], [2.06, 3.66, 46.45], [1.17, 2.18, 45.62], [0.33, 3.66, 44.76], [2.57, 2.18, 44.33], [3.41, 3.66, 43.47], [4.25, 2.19, 42.6], [2.01, 3.67, 42.19], [1.17, 2.18, 41.32], [0.33, 3.66, 40.45], [2.57, 2.18, 40.04], [3.41, 3.66, 39.17], [4.25, 2.19, 38.3], [2.01, 3.67, 37.89], [1.17, 2.18, 37.02], [0.33, 3.65, 36.14], [2.57, 2.18, 35.68], [3.43, 3.65, 34.83], [4.31, 2.18, 33.91], [2.14, 3.76, 33.48], [1.24, 2.15, 32.5], [0.42, 3.91, 31.75], [2.83, 5.13, 48.74], [3.32, 6.61, 47.77], [4.4, 5.14, 46.98], [2.06, 6.62, 46.45], [1.17, 5.14, 45.62], [0.33, 6.62, 44.76], [2.57, 5.14, 44.33], [3.41, 6.62, 43.47], [4.25, 5.14, 42.6], [2.01, 6.62, 42.19], [1.17, 5.14, 41.32], [0.33, 6.61, 40.45], [2.57, 5.14, 40.04], [3.41, 6.62, 39.17], [4.25, 5.14, 38.3], [2.01, 6.62, 37.89], [1.17, 5.14, 37.02], [0.32, 6.62, 36.19], [2.56, 5.13, 35.75], [3.38, 6.62, 34.96], [4.28, 5.19, 34.09], [2.13, 6.62, 33.56], [1.08, 5.18, 32.82], [0.64, 6.62, 31.7]], "largest_force_eV_per_A": 0.027}, "notes_on_the_results": {"warnings": ["The slab of GeO₂ carries a field, by which its levels are put 0.15 eV lower at the interface than in its middle. The values are less sure for that.", "In r²SCAN's narrower gaps the two crystals' bands overlap, so charge that passes between them may make the offsets too small.", "The joined cell has rearranged, moving an atom of Ag in BaAgP by 1.3 Å, and another search could end elsewhere."]}, "run_times": ["structure search with the learned potential PET-MAD and D3 (108 atoms): 214 s on 16 vCPUs (Intel Xeon).", "r²SCAN+rVV10 potentials and edges of a bulk crystal in our DFT code, 2 runs (6 atoms): 4 to 8 s each on 16 vCPUs (AMD EPYC).", "HSE06 band edges of a bulk crystal in our DFT code, 2 runs (6 atoms): 5 to 8 s each on 16 vCPUs (AMD EPYC).", "r²SCAN+rVV10 relaxation of a slab in our DFT code, 3 runs (36 to 108 atoms): 33 to 256 s each on 16 vCPUs (AMD EPYC).", "r²SCAN+rVV10 single point of a slab in our DFT code, 3 runs (36 to 108 atoms): 50 to 209 s each on 16 vCPUs (AMD EPYC)."]}